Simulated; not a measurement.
{"formula": "La3AgSi2", "space_group": "Pnma", "property": "magnetic ground state among collinear orders", "method": {"name": "r²SCAN", "program": "dft", "known_error": "On metals with no moment on V to Ni or in an f shell in our tests, it told rightly whether a magnet has a net moment or is an antiferromagnet in 4 of 7, gave moments to 7 of 18 that have no magnetic order, and made weak magnets' moments several times too large. Its competing phases and elements may have used any of our builds. Put on one zero, their energies agreed within 0.13 meV per atom in nine of ten, but about one magnetic run in fifty ended in another state."}, "notes": ["The moments are spins alone, and a site's is that within a sphere whose radius is about 0.4 of its atom's shortest bond.", "A label such as La1 counts that element's sites, in the structure's order.", "The polarisation is averaged over about 0.1 eV.", "r²SCAN can give a metal moments that are too large, or that the real one lacks, and can choose the wrong order."], "caution": "Some of these results are doubtful; see the notes after them.", "structure": {"cell": {"a": 12.249, "b": 4.448, "c": 12.178}, "sites": [["La", "4c", 0.0535, 0.25, 0.1236], ["La", "4c", 0.2014, 0.25, 0.8094], ["La", "4c", 0.3718, 0.25, 0.0656], ["Ag", "4c", 0.1284, 0.25, 0.3728], ["Si", "4c", 0.3105, 0.25, 0.4972], ["Si", "4c", 0.4768, 0.25, 0.8212]], "relaxed_in": "r²SCAN", "starting_structure": "a guess, made by putting other elements into a known structure and scaling its cell"}, "values": {"magnetic_order": "ferromagnetic", "kind_of_order_is_decided_in_this_method": true, "net_moment_μB_per_formula_unit": 1.86, "magnetisation_T": 0.13, "site_moments_μB": {"La1": 0.23, "La2": 0.24, "La3": 0.15, "Ag": 0.03}, "spin_polarisation_at_fermi_level_percent": 56, "list_of_orders": [{"order": "parallel spins", "energy_meV_per_magnetic_atom": 0}, {"order": "spins opposed in all of the La1–La1 pairs at 6.86 Å (0.2 μB on only 1/3 of the La)", "energy_meV_per_magnetic_atom": 12.6}, {"order": "spins opposed in none of the La1–La2 pairs at 4.23 Å, all at 4.37 Å and all of the La1–La1 pairs at 6.86 Å (0.2 μB on only 1/3 of the La)", "energy_meV_per_magnetic_atom": 13.5}]}, "ground_state": {"method": "r²SCAN", "program": "dft", "energy_above_hull_meV_per_atom": 34}, "notes_on_the_results": {"notes": ["By their coarse meshes of k-points, the list's energies can be several meV off.", "This is the lowest state found from 33 collinear starts. The list's distances and energies, per La, are from rougher runs with fewer k-points, on the structure relaxed from parallel spins. With the two compared states relaxed and with the full k-points, the best other state lies 10.8 meV per La higher. The list leaves out further states, from +17.6 up."]}}